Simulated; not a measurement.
{"series": "Diffusion of Hf along grain boundaries of Rh (fcc)", "what_changes": "the boundary", "about": "These values are gathered from the members' own records, and the series may have further members that aren't given here. A pair of members is compared in the methods that have both. The methods disagree on it if two put it in opposite orders, each by more than any stated margin, and it's otherwise too close to tell if one is within that margin. Signs are counted likewise. A percentage is null where the mean size is within the margin. Agreement between methods doesn't show that they're right.", "quantities": [{"quantity": "activation energy in the easiest direction, in eV", "methods_and_checks": ["r²SCAN forms and saddles in the DFT code, from a learned potential's search, with the other methods as single points on those structures, scaled to their own lattices. They're at 0 K, with one defect in a small periodic cell. Each activation energy counts from the lowest state in its own cell, so a boundary that binds the mover can have a higher one than the crystal and still carry more. H, B, C, N and O were made to travel only as interstitials. This sort missed its lab check, of activation energies in metals. Differences between guests in one metal were off by 0.41 eV, or 148% of their measured size. Differences between metals' self-diffusion were off by 0.50 eV, or 54% of their measured size. Most guests' measurements are of the triple product, which includes segregation, and were compared with the route's top over the guest in the perfect crystal. The median of three of our higher-energy boundaries stood for a polycrystal. Each was taken in its easiest direction, though a real polycrystal needs the harder ones too."], "members": [{"member": "Σ11 (113)[1-10] symmetric tilt boundary", "r²SCAN": 2.43, "PBEsol": 2.67, "RPBE": 2.26}, {"member": "Σ5 (210)[001] symmetric tilt boundary", "note": "For Hf in place of Rh, with one Rh vacancy, at the boundary: in this narrow cell it can travel through its periodic image, by a closed row of displaced atoms or by leaving a part of itself behind, which is no lone defect's route. Such forms, and the hops whose proposed paths do so, were set aside. ", "r²SCAN": 2.37, "PBEsol": 2.6, "RPBE": 2.21}, {"member": "Σ5 (310)[001] symmetric tilt boundary", "r²SCAN": 2.03, "PBEsol": 2.17, "RPBE": 1.88}], "agreement": {"margin": 0.05, "all methods": {"on_each_member's_sign": {"agree": 3, "disagree": 0}, "on_each_pair's_order": {"agree": 2, "disagree": 0, "too_close_to_tell": 1}}, "PBEsol against r²SCAN": {"on_each_member's_sign": {"agree": 3, "disagree": 0}, "on_each_pair's_order": {"agree": 3, "disagree": 0}, "mean_difference": 0.203, "mean_absolute_difference_as_percent_of_the_mean_size": 8.9, "mean_absolute_difference_in_changes_between_members_as_percent_of_their_mean_size": 25.0}, "RPBE against r²SCAN": {"on_each_member's_sign": {"agree": 3, "disagree": 0}, "on_each_pair's_order": {"agree": 2, "disagree": 0, "too_close_to_tell": 1}, "mean_difference": -0.16, "mean_absolute_difference_as_percent_of_the_mean_size": 7.0, "mean_absolute_difference_in_changes_between_members_as_percent_of_their_mean_size": 5.0}}}, {"quantity": "segregation energy of the lowest state, in eV (negative where it's bound)", "methods_and_checks": ["r²SCAN forms and saddles in the DFT code, from a learned potential's search, with the other methods as single points on those structures, scaled to their own lattices. They're at 0 K, with one defect in a small periodic cell. Each activation energy counts from the lowest state in its own cell, so a boundary that binds the mover can have a higher one than the crystal and still carry more. H, B, C, N and O were made to travel only as interstitials. This sort missed its lab check, of activation energies in metals. Differences between guests in one metal were off by 0.41 eV, or 148% of their measured size. Differences between metals' self-diffusion were off by 0.50 eV, or 54% of their measured size. Most guests' measurements are of the triple product, which includes segregation, and were compared with the route's top over the guest in the perfect crystal. The median of three of our higher-energy boundaries stood for a polycrystal. Each was taken in its easiest direction, though a real polycrystal needs the harder ones too."], "members": [{"member": "Σ11 (113)[1-10] symmetric tilt boundary", "r²SCAN": -0.22, "PBEsol": -0.27, "RPBE": -0.22}, {"member": "Σ5 (210)[001] symmetric tilt boundary", "note": "For Hf in place of Rh, with one Rh vacancy, at the boundary: in this narrow cell it can travel through its periodic image, by a closed row of displaced atoms or by leaving a part of itself behind, which is no lone defect's route. Such forms, and the hops whose proposed paths do so, were set aside. ", "r²SCAN": -0.45, "PBEsol": -0.6, "RPBE": -0.46}, {"member": "Σ5 (310)[001] symmetric tilt boundary", "r²SCAN": -0.65, "PBEsol": -0.83, "RPBE": -0.65}], "agreement": {"margin": 0.05, "all methods": {"on_each_member's_sign": {"agree": 3, "disagree": 0}, "on_each_pair's_order": {"agree": 3, "disagree": 0}}, "PBEsol against r²SCAN": {"on_each_member's_sign": {"agree": 3, "disagree": 0}, "on_each_pair's_order": {"agree": 3, "disagree": 0}, "mean_difference": -0.127, "mean_absolute_difference_as_percent_of_the_mean_size": 28.8, "mean_absolute_difference_in_changes_between_members_as_percent_of_their_mean_size": 30.2}, "RPBE against r²SCAN": {"on_each_member's_sign": {"agree": 3, "disagree": 0}, "on_each_pair's_order": {"agree": 3, "disagree": 0}, "mean_difference": -0.00333, "mean_absolute_difference_as_percent_of_the_mean_size": 0.8, "mean_absolute_difference_in_changes_between_members_as_percent_of_their_mean_size": 2.3}}}, {"quantity": "activation energy in the easiest direction less the perfect crystal's, in eV", "methods_and_checks": ["r²SCAN forms and saddles in the DFT code, from a learned potential's search, with the other methods as single points on those structures, scaled to their own lattices. They're at 0 K, with one defect in a small periodic cell. Each activation energy counts from the lowest state in its own cell, so a boundary that binds the mover can have a higher one than the crystal and still carry more. H, B, C, N and O were made to travel only as interstitials. This sort missed its lab check, of activation energies in metals. Differences between guests in one metal were off by 0.41 eV, or 148% of their measured size. Differences between metals' self-diffusion were off by 0.50 eV, or 54% of their measured size. Most guests' measurements are of the triple product, which includes segregation, and were compared with the route's top over the guest in the perfect crystal. The median of three of our higher-energy boundaries stood for a polycrystal. Each was taken in its easiest direction, though a real polycrystal needs the harder ones too."], "members": [{"member": "Σ11 (113)[1-10] symmetric tilt boundary", "r²SCAN": -1.11, "PBEsol": -1.19, "RPBE": -1.02}, {"member": "Σ5 (210)[001] symmetric tilt boundary", "note": "For Hf in place of Rh, with one Rh vacancy, at the boundary: in this narrow cell it can travel through its periodic image, by a closed row of displaced atoms or by leaving a part of itself behind, which is no lone defect's route. Such forms, and the hops whose proposed paths do so, were set aside. ", "r²SCAN": -1.17, "PBEsol": -1.26, "RPBE": -1.07}, {"member": "Σ5 (310)[001] symmetric tilt boundary", "r²SCAN": -1.51, "PBEsol": -1.69, "RPBE": -1.4}], "agreement": {"margin": 0.05, "all methods": {"on_each_member's_sign": {"agree": 3, "disagree": 0}, "on_each_pair's_order": {"agree": 2, "disagree": 0, "too_close_to_tell": 1}}, "PBEsol against r²SCAN": {"on_each_member's_sign": {"agree": 3, "disagree": 0}, "on_each_pair's_order": {"agree": 3, "disagree": 0}, "mean_difference": -0.117, "mean_absolute_difference_as_percent_of_the_mean_size": 9.2, "mean_absolute_difference_in_changes_between_members_as_percent_of_their_mean_size": 25.0}, "RPBE against r²SCAN": {"on_each_member's_sign": {"agree": 3, "disagree": 0}, "on_each_pair's_order": {"agree": 2, "disagree": 0, "too_close_to_tell": 1}, "mean_difference": 0.1, "mean_absolute_difference_as_percent_of_the_mean_size": 7.9, "mean_absolute_difference_in_changes_between_members_as_percent_of_their_mean_size": 5.0}}}, {"quantity": "activation energy of that mover's dilute flux in the easiest direction less the perfect crystal's, in eV (with the segregation energy counted)", "methods_and_checks": ["r²SCAN forms and saddles in the DFT code, from a learned potential's search, with the other methods as single points on those structures, scaled to their own lattices. They're at 0 K, with one defect in a small periodic cell. Each activation energy counts from the lowest state in its own cell, so a boundary that binds the mover can have a higher one than the crystal and still carry more. H, B, C, N and O were made to travel only as interstitials. This sort missed its lab check, of activation energies in metals. Differences between guests in one metal were off by 0.41 eV, or 148% of their measured size. Differences between metals' self-diffusion were off by 0.50 eV, or 54% of their measured size. Most guests' measurements are of the triple product, which includes segregation, and were compared with the route's top over the guest in the perfect crystal. The median of three of our higher-energy boundaries stood for a polycrystal. Each was taken in its easiest direction, though a real polycrystal needs the harder ones too."], "members": [{"member": "Σ11 (113)[1-10] symmetric tilt boundary", "r²SCAN": -1.33, "PBEsol": -1.46, "RPBE": -1.25}, {"member": "Σ5 (210)[001] symmetric tilt boundary", "note": "For Hf in place of Rh, with one Rh vacancy, at the boundary: in this narrow cell it can travel through its periodic image, by a closed row of displaced atoms or by leaving a part of itself behind, which is no lone defect's route. Such forms, and the hops whose proposed paths do so, were set aside. ", "r²SCAN": -1.62, "PBEsol": -1.86, "RPBE": -1.54}, {"member": "Σ5 (310)[001] symmetric tilt boundary", "r²SCAN": -2.16, "PBEsol": -2.52, "RPBE": -2.05}], "agreement": {"margin": 0.05, "all methods": {"on_each_member's_sign": {"agree": 3, "disagree": 0}, "on_each_pair's_order": {"agree": 3, "disagree": 0}}, "PBEsol against r²SCAN": {"on_each_member's_sign": {"agree": 3, "disagree": 0}, "on_each_pair's_order": {"agree": 3, "disagree": 0}, "mean_difference": -0.243, "mean_absolute_difference_as_percent_of_the_mean_size": 14.3, "mean_absolute_difference_in_changes_between_members_as_percent_of_their_mean_size": 27.7}, "RPBE against r²SCAN": {"on_each_member's_sign": {"agree": 3, "disagree": 0}, "on_each_pair's_order": {"agree": 3, "disagree": 0}, "mean_difference": 0.09, "mean_absolute_difference_as_percent_of_the_mean_size": 5.3, "mean_absolute_difference_in_changes_between_members_as_percent_of_their_mean_size": 3.6}}}]}